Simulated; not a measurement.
{"series": "Thermal ALD from Ru(C6H6)(chd) and AlH(CH3)2", "what_changes": "the film or its face", "about": "These values are gathered from the members' own records, and the series may have further members that aren't given here. A pair of members is compared in the methods that have both. The methods disagree on it if two put it in opposite orders, each by more than any stated margin, and it's otherwise too close to tell if one is within that margin. Signs are counted likewise. A percentage is null where the mean size is within the margin. Agreement between methods doesn't show that they're right.", "quantities": [{"quantity": "the lowest temperature at which one dose of the precursor by itself leaves a C atom a nm² in broken ligands, in K", "methods_and_checks": ["Our own mean-field simulations of thermal ALD on one face of the film, every 25 °C from 50 to 650 °C, with rate constants from plane-wave DFT: rev-vdW-DF2's structures and vibrations, and each functional's single points. Doses are 10 Pa of the precursor for 2 s and 100 Pa of each co-reactant for 10 s. optB88-vdW is close kin to rev-vdW-DF2, and RPBE has no dispersion, which can give a molecule a false barrier to landing. The model has only the film's own surface and buries free carbon only where a quantity says so, so it can miss the decomposition that ends a real window. It assumes that by-products never return, so that an uphill cycle can run, that a dose of Si or B limits itself, and that just one layer of a compound film can react in a cycle, and mixes freely. It also assumes that H and a co-reactant's own species don't crowd the precursor's, though in DFT's layers they do. Many windows rest on that, so a note gives rev-vdW-DF2's value with shared crowding where it differs. Each cycle has its own list of steps, whose choice can change a carbon-bearing precursor's growth hundreds of times, and decide whether there is any. A full layer can jam, since a step's products need their whole size in it, which can give a false lack of growth. Growth can be very sensitive to those sizes: making one residue 7% smaller cut one cycle's a hundredfold, and giving fragments that differ only in H their own sizes, in place of one, moved some onsets by over 200 K, in several functionals alike. Growth counts as the film's where it's near its composition, the precursor doesn't go on depositing with its residues, and no one foreign solid stays favoured, with over one atom a nm² of its foreign elements on the face, through all the doses (in unlimited growth, the precursor's) of the last cycle, or of most of the last ones where they swing. One usually is after some dose, so a real film may be impure. Growth doesn't count as self-limited where a longer dose of the precursor, or of a co-reactant with Al or Zn, was found to raise the deposit steeply, to several layers. All four functionals put every checked deposition from a halide, a carbonyl or RuO4 too far uphill, by about half of its enthalpy's mean size, so a lack of growth, or etching, may be false even where they agree. This model missed our pass mark against published processes (70% of each outcome right, and temperatures within 50 K, better than guessing their median and 75% in order). So did an earlier version, whose cases guided its changes. It ran at its own doses, on flat faces, and is fitted to no case, but wasn't built blind to any. Growth counted, self-limited or not, at any temperature that the paper tried, unless one foreign solid stayed favoured. The figures are rev-vdW-DF2's. Its new cases are too few for a pass. Of 6 processes that grew the metal, it grew it in 3, but all of those are just old cases with one more dose. In 6 that grew an oxide or a nitride, it grew no metal, but nothing else either. For 7 precursors, its temperatures of decomposition were a mean 219 K from the published ones (42% of the absolute temperature; +162 K with its sign), or 120 K (23%; +40 K) if their carbon can become graphite, against 85 K for guessing their median. Many of the published ones are only upper bounds, and one is disputed. On the old cases, which are no test of the changes, it grew the metal in 19 of the 24 that did (RPBE in 4, and rev-vdW-DF2 in 2 if every adsorbate crowds every other), and wrongly in 3 of the 11 that didn't. It was off by 78 K (16%; +58 K) in 18 lowest reported temperatures of growth, against 47 K for guessing, and by 267 K (50%; +255 K) in 8 of decomposition, or 126 K (24%; +37 K) with graphite, against 86 K. Temperatures outside 50 to 650 °C count as those ends, and without graphite 9 of the 15 precursors didn't decompose below 650 °C. Most of the processes that grew the metal burn the ligands of Ru, Rh or Ir, and none confirms the model's growth from a chloride, or of a silicide or an aluminide. The model also missed our pass mark on published processes for Co, Cu, Ni, Pt, W and four nitrides, with no silicide or aluminide among them. They were listed beforehand, but the model was then changed after runs on closely related cycles, and a few weren't calculated. In rev-vdW-DF2 it grew the metal in 13 of 15 that did (7 if every adsorbate crowds every other, and 4 in RPBE), though two of those were only a Cu precursor's own decomposition. The count stayed at 13 until more of nitrogen's steps were added, which made it 14, but that came after these results had been seen, so the gain is no test. It grew the metal in just 2 of 12 more that had been set aside as poorer tests. It grew a conducting nitride in 2 of 10 that did, and only from 450 °C. Of 28 that gave an oxide, another nitride or nothing, it wrongly grew the conductor in 11 (4 with that crowding), and nothing in 14. With O₂ or O₃ as the only co-reactant, all 12 processes of Co, Cu, Ni and W really gave oxides, but it gave the metal in 7. It was off by a mean 122 K (23% of the absolute temperature; +89 K with its sign) in 11 lowest reported temperatures of growth, most of all on the nitrides, against 79 K for guessing their median. In 11 temperatures of decomposition, many only bounds and none on Cu or Ni, it was off by 264 K (51%; +264 K), or 135 K (26%; +84 K) with graphite, against 66 K. Those figures count as 650 °C the 2 that didn't grow below that, and the 7 that didn't decompose (1 with graphite)."], "members": [{"member": "RuAl(100)", "note": "None up to 923 K in RPBE. Perhaps lower in rev-vdW-DF2 and optB88-vdW. Any metal from the precursor by itself grows at this compound face's rates, though it would soon cover the face, so such growth may be false. The precursor's carbon has no sink in the model's main runs, so any that stays shuts the face, and limits the growth by assumption. A lack of deposition by the precursor alone, or a window's upper end, is therefore no sign that it's stable. In the other limit, if its carbon can also become graphite with no barrier, which may be too easy, the precursor alone first goes on depositing at 475 °C in rev-vdW-DF2. Only bare C atoms and chains become graphite, so any other fragments can jam the face, and delay that by over 100 K.", "rev-vdW-DF2": 323.0, "r²SCAN+rVV10": 848.0, "optB88-vdW": 323.0}, {"member": "RuAl(110)", "note": "None up to 923 K in RPBE. Perhaps lower in rev-vdW-DF2, r²SCAN+rVV10 and optB88-vdW. The precursor's carbon has no sink in the model's main runs, so any that stays shuts the face, and limits the growth by assumption. A lack of deposition by the precursor alone, or a window's upper end, is therefore no sign that it's stable. In the other limit, if its carbon can also become graphite with no barrier, which may be too easy, the precursor alone first goes on depositing at 250 °C in rev-vdW-DF2. Only bare C atoms and chains become graphite, so any other fragments can jam the face, and delay that by over 100 K.", "rev-vdW-DF2": 323.0, "r²SCAN+rVV10": 323.0, "optB88-vdW": 323.0}], "agreement": {"margin": 25.0, "all methods": {"on_each_member's_sign": {"agree": 2, "disagree": 0}, "on_each_pair's_order": {"agree": 0, "disagree": 0, "too_close_to_tell": 1}}, "r²SCAN+rVV10 against rev-vdW-DF2": {"on_each_member's_sign": {"agree": 2, "disagree": 0}, "on_each_pair's_order": {"agree": 0, "disagree": 0, "too_close_to_tell": 1}, "mean_difference": 262.0, "mean_absolute_difference_as_percent_of_the_mean_size": 81.3, "mean_absolute_difference_in_changes_between_members_as_percent_of_their_mean_size": null}, "optB88-vdW against rev-vdW-DF2": {"on_each_member's_sign": {"agree": 2, "disagree": 0}, "on_each_pair's_order": {"agree": 0, "disagree": 0, "too_close_to_tell": 1}, "mean_difference": 0.0, "mean_absolute_difference_as_percent_of_the_mean_size": 0.0, "mean_absolute_difference_in_changes_between_members_as_percent_of_their_mean_size": null}}}, {"quantity": "the lowest temperature at which the precursor by itself goes on depositing if its carbon can also become graphite with no barrier, in K", "methods_and_checks": ["Our own mean-field simulations of thermal ALD on one face of the film, every 25 °C from 50 to 650 °C, with rate constants from plane-wave DFT: rev-vdW-DF2's structures and vibrations, and each functional's single points. Doses are 10 Pa of the precursor for 2 s and 100 Pa of each co-reactant for 10 s. optB88-vdW is close kin to rev-vdW-DF2, and RPBE has no dispersion, which can give a molecule a false barrier to landing. The model has only the film's own surface and buries free carbon only where a quantity says so, so it can miss the decomposition that ends a real window. It assumes that by-products never return, so that an uphill cycle can run, that a dose of Si or B limits itself, and that just one layer of a compound film can react in a cycle, and mixes freely. It also assumes that H and a co-reactant's own species don't crowd the precursor's, though in DFT's layers they do. Many windows rest on that, so a note gives rev-vdW-DF2's value with shared crowding where it differs. Each cycle has its own list of steps, whose choice can change a carbon-bearing precursor's growth hundreds of times, and decide whether there is any. A full layer can jam, since a step's products need their whole size in it, which can give a false lack of growth. Growth can be very sensitive to those sizes: making one residue 7% smaller cut one cycle's a hundredfold, and giving fragments that differ only in H their own sizes, in place of one, moved some onsets by over 200 K, in several functionals alike. Growth counts as the film's where it's near its composition, the precursor doesn't go on depositing with its residues, and no one foreign solid stays favoured, with over one atom a nm² of its foreign elements on the face, through all the doses (in unlimited growth, the precursor's) of the last cycle, or of most of the last ones where they swing. One usually is after some dose, so a real film may be impure. Growth doesn't count as self-limited where a longer dose of the precursor, or of a co-reactant with Al or Zn, was found to raise the deposit steeply, to several layers. All four functionals put every checked deposition from a halide, a carbonyl or RuO4 too far uphill, by about half of its enthalpy's mean size, so a lack of growth, or etching, may be false even where they agree. This model missed our pass mark against published processes (70% of each outcome right, and temperatures within 50 K, better than guessing their median and 75% in order). So did an earlier version, whose cases guided its changes. It ran at its own doses, on flat faces, and is fitted to no case, but wasn't built blind to any. Growth counted, self-limited or not, at any temperature that the paper tried, unless one foreign solid stayed favoured. The figures are rev-vdW-DF2's. Its new cases are too few for a pass. Of 6 processes that grew the metal, it grew it in 3, but all of those are just old cases with one more dose. In 6 that grew an oxide or a nitride, it grew no metal, but nothing else either. For 7 precursors, its temperatures of decomposition were a mean 219 K from the published ones (42% of the absolute temperature; +162 K with its sign), or 120 K (23%; +40 K) if their carbon can become graphite, against 85 K for guessing their median. Many of the published ones are only upper bounds, and one is disputed. On the old cases, which are no test of the changes, it grew the metal in 19 of the 24 that did (RPBE in 4, and rev-vdW-DF2 in 2 if every adsorbate crowds every other), and wrongly in 3 of the 11 that didn't. It was off by 78 K (16%; +58 K) in 18 lowest reported temperatures of growth, against 47 K for guessing, and by 267 K (50%; +255 K) in 8 of decomposition, or 126 K (24%; +37 K) with graphite, against 86 K. Temperatures outside 50 to 650 °C count as those ends, and without graphite 9 of the 15 precursors didn't decompose below 650 °C. Most of the processes that grew the metal burn the ligands of Ru, Rh or Ir, and none confirms the model's growth from a chloride, or of a silicide or an aluminide. The model also missed our pass mark on published processes for Co, Cu, Ni, Pt, W and four nitrides, with no silicide or aluminide among them. They were listed beforehand, but the model was then changed after runs on closely related cycles, and a few weren't calculated. In rev-vdW-DF2 it grew the metal in 13 of 15 that did (7 if every adsorbate crowds every other, and 4 in RPBE), though two of those were only a Cu precursor's own decomposition. The count stayed at 13 until more of nitrogen's steps were added, which made it 14, but that came after these results had been seen, so the gain is no test. It grew the metal in just 2 of 12 more that had been set aside as poorer tests. It grew a conducting nitride in 2 of 10 that did, and only from 450 °C. Of 28 that gave an oxide, another nitride or nothing, it wrongly grew the conductor in 11 (4 with that crowding), and nothing in 14. With O₂ or O₃ as the only co-reactant, all 12 processes of Co, Cu, Ni and W really gave oxides, but it gave the metal in 7. It was off by a mean 122 K (23% of the absolute temperature; +89 K with its sign) in 11 lowest reported temperatures of growth, most of all on the nitrides, against 79 K for guessing their median. In 11 temperatures of decomposition, many only bounds and none on Cu or Ni, it was off by 264 K (51%; +264 K), or 135 K (26%; +84 K) with graphite, against 66 K. Those figures count as 650 °C the 2 that didn't grow below that, and the 7 that didn't decompose (1 with graphite)."], "members": [{"member": "RuAl(100)", "note": "No temperature can be given in r²SCAN+rVV10 and RPBE. Any metal from the precursor by itself grows at this compound face's rates, though it would soon cover the face, so such growth may be false. The precursor's carbon has no sink in the model's main runs, so any that stays shuts the face, and limits the growth by assumption. A lack of deposition by the precursor alone, or a window's upper end, is therefore no sign that it's stable. In the other limit, if its carbon can also become graphite with no barrier, which may be too easy, the precursor alone first goes on depositing at 475 °C in rev-vdW-DF2. Only bare C atoms and chains become graphite, so any other fragments can jam the face, and delay that by over 100 K.", "rev-vdW-DF2": 748.0, "optB88-vdW": 723.0}, {"member": "RuAl(110)", "note": "No temperature can be given in RPBE. With shared crowding, 598 K. The precursor's carbon has no sink in the model's main runs, so any that stays shuts the face, and limits the growth by assumption. A lack of deposition by the precursor alone, or a window's upper end, is therefore no sign that it's stable. In the other limit, if its carbon can also become graphite with no barrier, which may be too easy, the precursor alone first goes on depositing at 250 °C in rev-vdW-DF2. Only bare C atoms and chains become graphite, so any other fragments can jam the face, and delay that by over 100 K.", "rev-vdW-DF2": 523.0, "r²SCAN+rVV10": 473.0, "optB88-vdW": 573.0}], "agreement": {"margin": 25.0, "all methods": {"on_each_member's_sign": {"agree": 2, "disagree": 0}, "on_each_pair's_order": {"agree": 1, "disagree": 0}}, "optB88-vdW against rev-vdW-DF2": {"on_each_member's_sign": {"agree": 2, "disagree": 0}, "on_each_pair's_order": {"agree": 1, "disagree": 0}, "mean_difference": 12.5, "mean_absolute_difference_as_percent_of_the_mean_size": 5.9, "mean_absolute_difference_in_changes_between_members_as_percent_of_their_mean_size": 33.3}}}, {"quantity": "the width of the film's window of self-limited growth up to 400 °C, in K (25 for each temperature in it)", "methods_and_checks": ["Our own mean-field simulations of thermal ALD on one face of the film, every 25 °C from 50 to 650 °C, with rate constants from plane-wave DFT: rev-vdW-DF2's structures and vibrations, and each functional's single points. Doses are 10 Pa of the precursor for 2 s and 100 Pa of each co-reactant for 10 s. optB88-vdW is close kin to rev-vdW-DF2, and RPBE has no dispersion, which can give a molecule a false barrier to landing. The model has only the film's own surface and buries free carbon only where a quantity says so, so it can miss the decomposition that ends a real window. It assumes that by-products never return, so that an uphill cycle can run, that a dose of Si or B limits itself, and that just one layer of a compound film can react in a cycle, and mixes freely. It also assumes that H and a co-reactant's own species don't crowd the precursor's, though in DFT's layers they do. Many windows rest on that, so a note gives rev-vdW-DF2's value with shared crowding where it differs. Each cycle has its own list of steps, whose choice can change a carbon-bearing precursor's growth hundreds of times, and decide whether there is any. A full layer can jam, since a step's products need their whole size in it, which can give a false lack of growth. Growth can be very sensitive to those sizes: making one residue 7% smaller cut one cycle's a hundredfold, and giving fragments that differ only in H their own sizes, in place of one, moved some onsets by over 200 K, in several functionals alike. Growth counts as the film's where it's near its composition, the precursor doesn't go on depositing with its residues, and no one foreign solid stays favoured, with over one atom a nm² of its foreign elements on the face, through all the doses (in unlimited growth, the precursor's) of the last cycle, or of most of the last ones where they swing. One usually is after some dose, so a real film may be impure. Growth doesn't count as self-limited where a longer dose of the precursor, or of a co-reactant with Al or Zn, was found to raise the deposit steeply, to several layers. All four functionals put every checked deposition from a halide, a carbonyl or RuO4 too far uphill, by about half of its enthalpy's mean size, so a lack of growth, or etching, may be false even where they agree. This model missed our pass mark against published processes (70% of each outcome right, and temperatures within 50 K, better than guessing their median and 75% in order). So did an earlier version, whose cases guided its changes. It ran at its own doses, on flat faces, and is fitted to no case, but wasn't built blind to any. Growth counted, self-limited or not, at any temperature that the paper tried, unless one foreign solid stayed favoured. The figures are rev-vdW-DF2's. Its new cases are too few for a pass. Of 6 processes that grew the metal, it grew it in 3, but all of those are just old cases with one more dose. In 6 that grew an oxide or a nitride, it grew no metal, but nothing else either. For 7 precursors, its temperatures of decomposition were a mean 219 K from the published ones (42% of the absolute temperature; +162 K with its sign), or 120 K (23%; +40 K) if their carbon can become graphite, against 85 K for guessing their median. Many of the published ones are only upper bounds, and one is disputed. On the old cases, which are no test of the changes, it grew the metal in 19 of the 24 that did (RPBE in 4, and rev-vdW-DF2 in 2 if every adsorbate crowds every other), and wrongly in 3 of the 11 that didn't. It was off by 78 K (16%; +58 K) in 18 lowest reported temperatures of growth, against 47 K for guessing, and by 267 K (50%; +255 K) in 8 of decomposition, or 126 K (24%; +37 K) with graphite, against 86 K. Temperatures outside 50 to 650 °C count as those ends, and without graphite 9 of the 15 precursors didn't decompose below 650 °C. Most of the processes that grew the metal burn the ligands of Ru, Rh or Ir, and none confirms the model's growth from a chloride, or of a silicide or an aluminide. The model also missed our pass mark on published processes for Co, Cu, Ni, Pt, W and four nitrides, with no silicide or aluminide among them. They were listed beforehand, but the model was then changed after runs on closely related cycles, and a few weren't calculated. In rev-vdW-DF2 it grew the metal in 13 of 15 that did (7 if every adsorbate crowds every other, and 4 in RPBE), though two of those were only a Cu precursor's own decomposition. The count stayed at 13 until more of nitrogen's steps were added, which made it 14, but that came after these results had been seen, so the gain is no test. It grew the metal in just 2 of 12 more that had been set aside as poorer tests. It grew a conducting nitride in 2 of 10 that did, and only from 450 °C. Of 28 that gave an oxide, another nitride or nothing, it wrongly grew the conductor in 11 (4 with that crowding), and nothing in 14. With O₂ or O₃ as the only co-reactant, all 12 processes of Co, Cu, Ni and W really gave oxides, but it gave the metal in 7. It was off by a mean 122 K (23% of the absolute temperature; +89 K with its sign) in 11 lowest reported temperatures of growth, most of all on the nitrides, against 79 K for guessing their median. In 11 temperatures of decomposition, many only bounds and none on Cu or Ni, it was off by 264 K (51%; +264 K), or 135 K (26%; +84 K) with graphite, against 66 K. Those figures count as 650 °C the 2 that didn't grow below that, and the 7 that didn't decompose (1 with graphite)."], "members": [{"member": "RuAl(100)", "note": "Any metal from the precursor by itself grows at this compound face's rates, though it would soon cover the face, so such growth may be false. The precursor's carbon has no sink in the model's main runs, so any that stays shuts the face, and limits the growth by assumption. A lack of deposition by the precursor alone, or a window's upper end, is therefore no sign that it's stable. In the other limit, if its carbon can also become graphite with no barrier, which may be too easy, the precursor alone first goes on depositing at 475 °C in rev-vdW-DF2. Only bare C atoms and chains become graphite, so any other fragments can jam the face, and delay that by over 100 K. No calculated solid limits how fast AlH3 can leave, so that volatility is assumed.", "rev-vdW-DF2": 0.0, "r²SCAN+rVV10": 0.0, "optB88-vdW": 0.0, "RPBE": 0.0}, {"member": "RuAl(110)", "note": "The precursor's carbon has no sink in the model's main runs, so any that stays shuts the face, and limits the growth by assumption. A lack of deposition by the precursor alone, or a window's upper end, is therefore no sign that it's stable. In the other limit, if its carbon can also become graphite with no barrier, which may be too easy, the precursor alone first goes on depositing at 250 °C in rev-vdW-DF2. Only bare C atoms and chains become graphite, so any other fragments can jam the face, and delay that by over 100 K.", "rev-vdW-DF2": 0.0, "r²SCAN+rVV10": 0.0, "optB88-vdW": 0.0, "RPBE": 0.0}], "agreement": {"margin": 25.0, "all methods but RPBE": {"on_each_member's_sign": {"agree": 0, "disagree": 0, "too_close_to_tell": 2}, "on_each_pair's_order": {"agree": 0, "disagree": 0, "too_close_to_tell": 1}}, "all methods": {"on_each_member's_sign": {"agree": 0, "disagree": 0, "too_close_to_tell": 2}, "on_each_pair's_order": {"agree": 0, "disagree": 0, "too_close_to_tell": 1}}, "r²SCAN+rVV10 against rev-vdW-DF2": {"on_each_member's_sign": {"agree": 0, "disagree": 0, "too_close_to_tell": 2}, "on_each_pair's_order": {"agree": 0, "disagree": 0, "too_close_to_tell": 1}, "mean_difference": 0.0, "mean_absolute_difference_as_percent_of_the_mean_size": null, "mean_absolute_difference_in_changes_between_members_as_percent_of_their_mean_size": null}, "optB88-vdW against rev-vdW-DF2": {"on_each_member's_sign": {"agree": 0, "disagree": 0, "too_close_to_tell": 2}, "on_each_pair's_order": {"agree": 0, "disagree": 0, "too_close_to_tell": 1}, "mean_difference": 0.0, "mean_absolute_difference_as_percent_of_the_mean_size": null, "mean_absolute_difference_in_changes_between_members_as_percent_of_their_mean_size": null}, "RPBE against rev-vdW-DF2": {"on_each_member's_sign": {"agree": 0, "disagree": 0, "too_close_to_tell": 2}, "on_each_pair's_order": {"agree": 0, "disagree": 0, "too_close_to_tell": 1}, "mean_difference": 0.0, "mean_absolute_difference_as_percent_of_the_mean_size": null, "mean_absolute_difference_in_changes_between_members_as_percent_of_their_mean_size": null}}}]}